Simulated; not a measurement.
{"series": "Single impacts of Xe at 6.8 eV on bare Pt(111), aimed at point 3 of an evenly scattered sequence", "what_changes": "the angle from the normal", "about": "These values are gathered from the members' own records, and the series may have further members that aren't given here. A pair of members is compared in the methods that have both. The methods disagree on it if two put it in opposite orders, each by more than any stated margin, and it's otherwise too close to tell if one is within that margin. Signs are counted likewise. A percentage is null where the mean size is within the margin. Agreement between methods doesn't show that they're right.", "quantities": [{"quantity": "the share of its energy that the projectile takes away, in %", "methods_and_checks": ["Each value is from one trajectory of a neutral atom into a slab at rest, by Born–Oppenheimer dynamics in VASP in the functional that is named. In r²SCAN this method passed our check against measured scattering and trapping of noble gases on Pt and W, which doesn't test damage or sputtering. The periodic cells are small, which can change what leaves and the damage. Such cells were tested against much larger ones with Ar, on a learned potential. Where either cell lost an atom off its top, both lost as many in about 70%. The counts of broken bonds differed by 28% of their mean. Bonds are judged by distance."], "members": [{"member": "30°", "note": "In r²SCAN: The Xe is reflected, and keeps 2.45 eV (36.0% of its energy). Nothing else leaves within 372 fs. No bond is left broken or new.", "r²SCAN": 36.0}, {"member": "45°", "note": "In r²SCAN: The Xe is reflected, and keeps 3.87 eV (56.9% of its energy). Nothing else leaves within 393 fs. No bond is left broken or new.", "r²SCAN": 56.9}]}, {"quantity": "the projectile's greatest depth beneath the host's highest atom, in Å", "methods_and_checks": ["Each value is from one trajectory of a neutral atom into a slab at rest, by Born–Oppenheimer dynamics in VASP in the functional that is named. In r²SCAN this method passed our check against measured scattering and trapping of noble gases on Pt and W, which doesn't test damage or sputtering."], "members": [{"member": "30°", "r²SCAN": -1.64}, {"member": "45°", "r²SCAN": -1.79}]}, {"quantity": "the greatest kinetic energy of any of the slab's atoms, in eV", "methods_and_checks": ["Each value is from one trajectory of a neutral atom into a slab at rest, by Born–Oppenheimer dynamics in VASP in the functional that is named. In r²SCAN this method passed our check against measured scattering and trapping of noble gases on Pt and W, which doesn't test damage or sputtering."], "members": [{"member": "30°", "r²SCAN": 1.79}, {"member": "45°", "r²SCAN": 1.18}]}, {"quantity": "the potential energy at the step with the greatest force on the projectile, in eV", "methods_and_checks": ["Single points in VASP on structures from one r²SCAN trajectory for each member, counted from the slab at rest and the projectile far away. All the methods share those structures, and what an impact leaves is partly chance, so their agreement doesn't make a jump between members a trend. No such energy has been checked against a measurement."], "members": [{"member": "30°", "r²SCAN": 3.85, "r²SCAN+rVV10": 3.5, "PBEsol": 3.14, "RPBE": 4.78}, {"member": "45°", "r²SCAN": 2.86, "r²SCAN+rVV10": 2.52, "PBEsol": 2.23, "RPBE": 3.74}], "agreement": {"margin": 0.2, "all methods": {"on_each_member's_sign": {"agree": 2, "disagree": 0}, "on_each_pair's_order": {"agree": 1, "disagree": 0}}, "r²SCAN+rVV10 against r²SCAN": {"on_each_member's_sign": {"agree": 2, "disagree": 0}, "on_each_pair's_order": {"agree": 1, "disagree": 0}, "mean_difference": -0.345, "mean_absolute_difference_as_percent_of_the_mean_size": 10.3, "mean_absolute_difference_in_changes_between_members_as_percent_of_their_mean_size": 1.0}, "PBEsol against r²SCAN": {"on_each_member's_sign": {"agree": 2, "disagree": 0}, "on_each_pair's_order": {"agree": 1, "disagree": 0}, "mean_difference": -0.67, "mean_absolute_difference_as_percent_of_the_mean_size": 20.0, "mean_absolute_difference_in_changes_between_members_as_percent_of_their_mean_size": 8.1}, "RPBE against r²SCAN": {"on_each_member's_sign": {"agree": 2, "disagree": 0}, "on_each_pair's_order": {"agree": 1, "disagree": 0}, "mean_difference": 0.905, "mean_absolute_difference_as_percent_of_the_mean_size": 27.0, "mean_absolute_difference_in_changes_between_members_as_percent_of_their_mean_size": 5.1}}}]}